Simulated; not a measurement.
{"formula": "Ta4MoS8", "space_group": "P6_3/mmc", "property": "orbital make-up of the electronic states", "method": {"name": "r²SCAN, with Löwdin's projections of the states", "program": "our DFT code", "known_error": "In our tests on 61 crystals, our DFT code and VASP agreed within 0.05 eV on a centre and 1 point on a share nine times in ten, but another choice of orbitals often changes a share by 10 to 60% of itself, and typically moves a centre by 0.1 eV, or by 0.3 for an early metal's d and 0.7 for a metal's p."}, "notes": ["Our DFT code projects the states on free atoms' orbitals, made orthogonal by Löwdin's method, and our own script averages over energy, so counts and shares are approximate.", "A shell's centre is the mean energy of the middle 80% of its filled states, over all its element's atoms, and its marks are the means around their 10% and 90% points. Its count includes its share of the bonds, so a formally empty shell has one too.", "Energies are from the Fermi level, and states are counted down to −17 eV. A shell may have gaps between its marks, so its centre is a mean and needn't be a level. Weight in a distant band can pull a mark far out, and the centre too.", "Densities of states are of both spins, and are converged to about 5%, except beside narrow peaks and in dips. Those at the Fermi level are averaged over about 0.1 eV, so beside a steep edge they take in its tail.", "The rest of the states lies in shells that aren't named, such as most elements' outer s, or in no orbital, as between the atoms. Most metals' empty p shells aren't projected on, so their neighbours' counts and shares take in part of that weight.", "These states are calculated without spin–orbit coupling, which would split Ta 5d.", "The remaining notes are on the crystal's structure and ground state.", "A non-collinear magnetic order, of which none was calculated, may be lower.", "r²SCAN can give a metal moments that are too large, or that the real one lacks, and can choose the wrong order."], "values": {"filled_shells": {"Ta 5d": {"electrons_per_atom": 4.0, "centre_eV": null, "lower_mark_eV": null, "upper_mark_eV": -0.5}, "Mo 4d": {"electrons_per_atom": 5.0, "centre_eV": -3.39, "lower_mark_eV": null, "upper_mark_eV": -0.9}, "S 3p": {"electrons_per_atom": 4.4, "centre_eV": -4.28, "lower_mark_eV": -6.5, "upper_mark_eV": -2.2}}, "states_at_the_fermi_level_per_eV_per_atom": 0.13, "mean_states_per_eV_per_atom_in_ranges_from_the_fermi_level": {"−1.5 to 0 eV": 0.43, "−0.3 to 0 eV": 0.37, "0 to 0.3 eV": 0.067, "0 to 1.5 eV": 0.26}, "shares_at_the_fermi_level_percent": {"Ta 5d": 59, "S 3p": 19, "Mo 4d": 15, "the rest": 6}, "states_at_the_fermi_level_per_eV_per_atom_of_its_element": {"Ta 5d": 0.26, "Mo 4d": 0.27, "S 3p": 0.042}}, "structure": {"cell": {"a": 6.651, "c": 12.376}, "sites": [["Ta", "2b", 0, 0, 0.25], ["Ta", "6h", 0.4936, 0.9872, 0.25], ["Mo", "2a", 0, 0, 0], ["S", "4f", "1/3", "2/3", 0.1205], ["S", "12k", 0.1677, 0.3354, 0.6243]], "relaxed_in": "r²SCAN", "starting_structure": "a guess, made by putting other elements into another crystal's structure, and relaxing or resizing it with learned potentials"}, "ground_state": {"method": "r²SCAN", "program": "our DFT code", "energy_above_hull_meV_per_atom": 0, "magnetic_order": "antiferromagnetic"}, "notes_on_the_results": {"notes": ["Part of Ta 5d lies far down, among the s bands, which pull its lower mark down to −9.8 eV, and can pull its centre too, which comes out at −3.41 eV, so neither is given as a value.", "Part of Mo 4d lies far down, among the s bands, which pull its lower mark down to −8.1 eV, so that isn't given as a value.", "Within 1.5 eV of the Fermi level the density of states, per eV and atom and averaged over about 0.1 eV, is highest (0.64) at +0.75 eV. It stays above half of that from +0.58 to +0.88 eV. Within 1.5 eV of the Fermi level it is lowest (0.060) at +0.15 eV.", "The remaining notes are on the crystal's structure and ground state.", "Spin–orbit coupling takes the ground state's density of states at the Fermi level from 0.13 to 0.10 per eV per atom."]}, "run_times": {"this_property": ["Our DFT code, r²SCAN single point with density of states (52 atoms, 54 k-points, 360-point k-mesh for the density of states, spin-polarised): 5.1 min on 16 vCPUs (AMD EPYC)."]}}